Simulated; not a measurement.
{"formula": "CaScAu2", "space_group": "P4/mmm", "property": "plasma frequency and Fermi velocity", "method": {"name": "r²SCAN", "program": "The DFT code and BoltzTraP2 26.3.1", "known_error": "In our tests on 28 metals, its plasma frequencies missed the measured ones by 13% in the median and were mostly too high, most of all in the magnets Fe and FeSn, at 1.7 and 2.6 times the measured."}, "notes": ["BoltzTraP2 interpolated the bands from 550 irreducible k-points. The sums over the Fermi surface are at 300 K, without spin–orbit coupling. The plasma frequency is Drude's, unscreened. All electrons are taken to have one mean free path λ, which isn't calculated. Correlations that make electrons heavier are left out."], "structure": {"cell": {"a": 3.458, "c": 7.15}, "sites": [["Ca", "1a", 0, 0, 0], ["Sc", "1b", 0, 0, 0.5], ["Au", "2h", 0.5, 0.5, 0.2869]], "relaxed_in": "r²SCAN", "starting_structure": "a guess, made by putting other elements into a known structure and scaling its cell"}, "values": {"plasma_frequency_eV": 5.45, "rms_fermi_velocity_1e5_m_per_s": 5.98, "resistivity_times_mean_free_path_1e-16_ohm_m2": 10.6, "lowest_plasma_frequency_eV": 4.88, "highest_plasma_frequency_eV": 5.72, "resistivity_times_mean_free_path_along_best_axis_1e-16_ohm_m2": 10.3, "resistivity_times_mean_free_path_along_worst_axis_1e-16_ohm_m2": 11.5}, "ground_state": {"method": "r²SCAN", "program": "dft", "energy_above_hull_meV_per_atom": 17, "magnetic_order": "none"}, "notes_on_the_results": {"notes": ["The plasma frequency is 5.72 eV in the ab plane and 4.88 along c, with a root mean square of 5.45. On their own k-mesh, these sums have 0.68 states per eV and atom at the Fermi level.", "The resistivity times λ is 10.3 × 10⁻¹⁶ Ω m² in the ab plane and 11.5 along c, with a harmonic mean of 10.6.", "The remaining notes are on the crystal's structure and ground state.", "Spin–orbit coupling takes the ground state's density of states at the Fermi level from 0.67 to 0.53 per eV per atom."]}, "run_times": {"this_property": ["r²SCAN single point with band energies, 5 runs (4 atoms, 512 k-points): from 11 s to 16 s (both of those: bands at 320 k-points) on 4 vCPUs (AMD EPYC), summing to 63 s.", "BoltzTraP2, band interpolation and Boltzmann transport, 3 runs (4 atoms, 4 bands): from 10 s (550 irreducible k-points) to 12 s (228 irreducible k-points) on 4 vCPUs (AMD EPYC), summing to 33 s.", "Together these used 6.4 vCPU-minutes."]}}